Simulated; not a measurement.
{"title": "Electromigration barriers: the divacancy in TiSi2", "crystal": {"formula": "TiSi2", "structure": "C49", "space group": "Cmcm (63)", "r²SCAN conventional cell's edges in Å, and its angles": [3.527, 13.514, 3.565, 90.0, 90.0, 90.0]}, "method": "Plane-wave PAW DFT in our DFT code, in a periodic cell of 108 sites, at the perfect crystal's lattice at 0 K, with no spin–orbit coupling or zero-point energy. The learned potential PET-MAD proposed the starting structures, and gives none of the values. Structures and vibrations are r²SCAN's, without spin, with 0.25 eV of Gaussian smearing and k-points about 0.25 Å⁻¹ apart. Energies are single points on an interpolated mesh that is three times as fine, extrapolated from 0.15 eV of smearing to none, each with a search for lower electronic and magnetic states at 0.36 Å⁻¹. PBEsol and RPBE take those structures, scaled to their own volumes of the crystal. The smooth cutoff's middle is 360 eV in r²SCAN and 360 eV in the others. Each energy is corrected to zero pressure, by r²SCAN's stress and bulk modulus. The vibrations of form 3, form 2 and form 4 were run separately, in 13 minutes on an H100, and aren't among its listed runs.", "lab_check": "This method missed its lab check. The main method differed from the measured values of 12 energies of vacancies' formation and migration by 12% on average; 5 elements' activation energies of self-diffusion by 3% on average; 5 elements' diffusion coefficients at high temperatures by a factor of 6.9 on average (all too low); 7 tracers' activation energies in compounds by 27% on average (5 too high); and 4 tracers' diffusion coefficients in compounds by a factor of 110 on average (all too low). Those are in Al, Co, Cu, Mo, MoSi2, Ni2Si, Ni3Al, NiAl, TiAl and W, and we found no firm value for Ru, Rh or Ir. Only the compounds' tracers were outside our limits. Compounds were taken as exactly stoichiometric, though a slight excess of one element can move their energies by more than these misses.", "our_tests": "In r²SCAN, in five or six crystals of high symmetry, cells of over twice the size moved 24 single defects' formation energies by 2% on average (0.13 eV at most), and 10 vacancies' barriers by 2% (0.08 eV). One of those cells' 9 searches for an interstitial missed its lowest form, by 0.2 eV. Denser k-points moved such energies by under 1% on average, and prefactors by up to threefold. A second search, on another potential, repeated 20 of 20 defects' barriers, and VASP's single points differed on 13 by under 1% on average (0.04 eV at most). A search can still miss a lower form or route. ", "about": "As this defect travels it carries 1 Si atom the other way and 1 Ti atom the other way. A migration barrier is the highest saddle of the lowest route found on which the defect advances without end, over the lowest form that has the same atoms, which needn't lie on that route. How much it carries depends on its number too, so the activation energy adds its formation energy, with atoms taken from or given to the bulk. That is an effective energy at 300 °C, with the chemical potentials that the bulk's single defects set at the exact composition. Rates are from classical harmonic transition-state theory, with the forms in equilibrium with each other, and are poor for barriers under about 0.15 eV. All methods use r²SCAN's vibrations of all the free atoms, in which any mode under 1.0 THz counts as that, but for a saddle's unstable one. Diffusion is that of a walk on the listed hops. A hop with no prefactor of its own takes that of r²SCAN's limiting one, and a form with no vibrations of its own takes the entropy of r²SCAN's lowest. The walk's count of parallel paths can be threefold off. The temperatures stand for a working chip, an accelerated test and the hottest step in making its wiring, at zero pressure. The current's force isn't calculated here. Lengths are in Å, volumes in Å³, charges in e and moments in μB. Bader charges are rough, and are left out where the program found their basins unstable.", "search": {"about": "The potential tried hops of near atoms of either element into an empty site, and of two in a chain where one alone fell back. The defect had to stay within about 5 Å across, with at most three further misplaced atoms or empty sites. It sought no saddle over 7 eV. r²SCAN screened the likely hops by single points, and refined the lowest routes by climbing-image elastic bands.", "on the potential": {"forms": 119, "elastic bands": 615}, "in r²SCAN": {"single points": 40, "relaxations": 12, "elastic bands": 14}}, "effective formation energy of its lowest form, eV": {"r²SCAN": 1.99, "PBEsol": 2.2, "RPBE": 1.81, "spread": "0.40 eV, or 20% of their mean size"}, "binding energy of form 1 against its parts far apart (Si vacancy and Ti vacancy), in eV, positive if bound": {"r²SCAN": -0.19, "PBEsol": -0.2, "RPBE": -0.19}, "supercell": [[10.5808, 0.0, 0.0], [0.0, 0.0, 10.6955], [0.0, -13.514, 0.0]], "perfect crystal, in r²SCAN": {"Si": {"mean Bader charge": -0.62, "mean Bader volume": 16.35}, "Ti": {"mean Bader charge": 1.25, "mean Bader volume": 9.8}}, "forms, with energies over each method's lowest": [{"form": 1, "energy, eV": {"r²SCAN": 0.0, "PBEsol": 0.09, "RPBE": 0.0}, "in r²SCAN": {"parts": [{"part": "Si vacancy", "site's multiplicity and symmetry": "4, m2m", "neighbours": {"Si": "1 at 2.08, 1 at 2.15", "Ti": "1 at 2.63, 2 at 2.65, 1 at 2.80, 1 at 2.85"}, "neighbours in the perfect cell": {"Si": "2 at 2.38", "Ti": "4 at 2.58, 2 at 2.81"}, "neighbours' mean Bader charges": {"Si": -0.83, "Ti": 1.25}}, {"part": "Ti vacancy", "neighbours": {"Si": "1 at 2.36, 1 at 2.41, 1 at 2.44, 2 at 2.56, 1 at 2.58, 1 at 2.60, 1 at 2.62, 1 at 2.74"}, "neighbours in the perfect cell": {"Si": "4 at 2.58, 4 at 2.66, 2 at 2.81"}, "neighbours' mean Bader charges": {"Si": -0.51}}], "the parts' distances from each other": [2.58], "structure": {"elements, in order": "Si71Ti35", "positions": [[1.7849, -12.9496, 1.0006], [1.7664, -10.1478, 2.6681], [1.791, -3.2765, 0.9022], [1.7587, -0.757, 6.2324], [1.7841, -12.9852, 4.2863], [1.7692, -10.1494, 6.2276], [1.7724, -3.3408, 4.4239], [1.8815, -0.8798, 9.9068], [1.7608, -12.7849, 8.0633], [1.7601, -10.142, 9.8142], [1.7661, -3.3925, 8.0134], [3.5271, -7.5472, 2.6778], [3.525, -5.9706, 0.8915], [3.5213, -3.2496, 2.6408], [3.5203, -10.1469, 0.8945], [3.5253, -7.5361, 6.2363], [3.5248, -5.9465, 4.4513], [3.5241, -3.3836, 6.2337], [3.5256, -10.1589, 4.4495], [3.5253, -7.5454, 9.8001], [3.5236, -5.9555, 8.0246], [3.526, -3.2858, 9.8301], [3.5229, -10.1663, 8.0253], [5.0875, -0.9047, 2.5918], [5.2607, -12.7897, 0.9003], [5.2922, -10.1299, 2.6694], [5.2726, -3.3242, 0.8968], [5.3024, -0.791, 6.2483], [5.3007, -12.8029, 4.4206], [5.2831, -10.1422, 6.2359], [5.2913, -3.3901, 4.4621], [5.1712, -0.8629, 9.8707], [5.2849, -12.7736, 8.0503], [5.2862, -10.1381, 9.8116], [5.2878, -3.3921, 8.0179], [7.0558, -7.54, 2.6693], [7.0503, -5.945, 0.892], [7.0602, -3.3779, 2.6689], [7.0538, -10.1388, 0.8902], [7.0539, -7.5471, 6.2375], [7.0533, -5.9633, 4.4521], [7.0518, -3.3659, 6.2349], [7.0522, -10.1476, 4.453], [7.0534, -7.5397, 9.8066], [7.0519, -5.9664, 8.0227], [7.0561, -3.3666, 9.8086], [7.0532, -10.1496, 8.0211], [8.8521, -0.7724, 2.6691], [8.8102, -12.713, 0.8822], [8.8185, -10.1328, 2.6722], [8.8196, -3.3717, 0.8903], [8.8047, -0.799, 6.2455], [8.8203, -12.7265, 4.4599], [8.8233, -10.1379, 6.2345], [8.8232, -3.3787, 4.4473], [8.7981, -0.7757, 9.7966], [8.8247, -12.7147, 8.0144], [8.8218, -10.1385, 9.8], [8.8202, -3.3838, 8.0246], [0.0035, -7.5323, 2.668], [0.0097, -5.9339, 0.8879], [0.0317, -3.3099, 2.6619], [0.0116, -10.1532, 0.892], [0.007, -7.5445, 6.236], [0.0049, -5.9567, 4.4544], [0.01, -3.3654, 6.2318], [0.0118, -10.1608, 4.4457], [0.0058, -7.5372, 9.8075], [0.0071, -5.9667, 8.0223], [-0.0016, -3.3668, 9.8046], [0.0052, -10.1606, 8.0176], [1.771, -5.3567, 2.6684], [1.7643, -8.1356, 0.8892], [1.7627, -5.3736, 6.2353], [1.7649, -8.142, 4.4521], [1.7754, -5.3397, 9.8121], [1.7667, -8.1524, 8.0204], [3.5594, -12.0892, 2.6797], [3.5169, -12.1399, 6.2303], [3.5563, -1.408, 4.5272], [3.5067, -12.1401, 9.8229], [3.5194, -1.403, 8.0069], [5.281, -5.3453, 2.6671], [5.2917, -8.1377, 0.8901], [5.2947, -5.374, 6.2426], [5.2921, -8.1394, 4.4565], [5.2824, -5.3475, 9.8087], [5.2893, -8.1524, 8.0212], [7.0661, -12.1136, 2.6667], [7.0325, -1.3886, 0.9063], [7.0497, -12.1269, 6.2391], [7.0478, -1.3896, 4.4344], [7.0567, -12.1187, 9.8082], [7.0432, -1.3835, 8.0333], [8.8224, -5.3643, 2.6723], [8.8204, -8.1432, 0.8894], [8.8171, -5.3638, 6.2399], [8.8219, -8.1472, 4.455], [8.8156, -5.3693, 9.7996], [8.8186, -8.1488, 8.0176], [-0.0054, -12.1263, 2.6545], [-0.0403, -1.3838, 0.8355], [0.026, -12.1352, 6.2198], [-0.0317, -1.3908, 4.495], [0.0081, -12.1223, 9.8121], [0.0049, -1.3863, 8.0309]]}}}, {"form": 2, "energy, eV": {"r²SCAN": 0.05, "PBEsol": 0.0, "RPBE": 0.02}, "in r²SCAN": {"parts": [{"part": "Si vacancy", "site's multiplicity and symmetry": "4, m2m"}, "Ti vacancy"], "the parts' distances from each other": [2.66], "its vibrations' entropy over form 1's, with thermal expansion, in k": 0.6, "its share of these defects at 300 °C": 0.22}}, {"form": 3, "energy, eV": {"r²SCAN": 0.06, "PBEsol": 0.13, "RPBE": 0.04}, "in r²SCAN": {"parts": [{"part": "Si vacancy", "site's multiplicity and symmetry": "4, m2m"}, "Ti vacancy"], "the parts' distances from each other": [4.57], "its vibrations' entropy over form 1's, with thermal expansion, in k": 0.2, "its share of these defects at 300 °C": 0.06}}, {"form": 4, "energy, eV": {"r²SCAN": 0.14, "PBEsol": 0.07, "RPBE": 0.09}, "in r²SCAN": {"parts": [{"part": "Si vacancy", "site's multiplicity and symmetry": "4, m2m"}, "Ti vacancy"], "the parts' distances from each other": [2.66], "its vibrations' entropy over form 1's, with thermal expansion, in k": 0.9, "its share of these defects at 300 °C": 0.05}}, {"form": 5, "energy, eV": {"r²SCAN": 0.25, "PBEsol": 0.28, "RPBE": 0.21}, "in r²SCAN": {"parts": [{"part": "Si vacancy", "site's multiplicity and symmetry": "4, m2m"}, "Ti vacancy"], "the parts' distances from each other": [2.81]}}, {"form": 6, "energy, eV": {"r²SCAN": 1.36, "PBEsol": 1.37, "RPBE": 1.2}, "in r²SCAN": {"parts": ["Ti vacancy", "Ti vacancy", {"part": "Ti on Si's site", "site's multiplicity and symmetry": "4, m2m"}], "the parts' distances from each other, from an antisite's lattice site": [3.57, 2.58, 2.58], "other atoms far off any site, with that distance": [["Ti", 0.64]]}}, {"form": 7, "energy, eV": {"r²SCAN": 1.54, "PBEsol": 1.55, "RPBE": 1.39}, "in r²SCAN": {"parts": ["Ti vacancy", "Ti vacancy", {"part": "Ti on Si's site", "site's multiplicity and symmetry": "4, m2m"}], "the parts' distances from each other, from an antisite's lattice site": [3.53, 2.58, 2.58]}}, {"form": 8, "energy, eV": {"r²SCAN": 1.68, "PBEsol": 1.72, "RPBE": 1.52}, "in r²SCAN": {"parts": ["Ti vacancy", "Ti vacancy", {"part": "Ti on Si's site", "site's multiplicity and symmetry": "4, m2m"}], "the parts' distances from each other, from an antisite's lattice site": [5.01, 2.58, 2.58]}}, {"form": 9, "energy, eV": {"r²SCAN": 2.07, "PBEsol": 2.05, "RPBE": 1.84}, "in r²SCAN": {"parts": ["Ti vacancy", "Ti vacancy", {"part": "Ti on Si's site", "site's multiplicity and symmetry": "4, m2m"}], "the parts' distances from each other, from an antisite's lattice site": [4.69, 2.66, 2.66]}}], "hops, with energies likewise": [{"hop": 1, "from form": 5, "to form": 1, "moves": ["Si goes 1.87 Å, from Si's site to Si's site"], "saddle, eV": {"r²SCAN": 0.4, "PBEsol": 0.42, "RPBE": 0.35}}, {"hop": 2, "from form": 1, "to form": 1, "moves": ["Si goes 3.12 Å along about ⟨100⟩, from Si's site to Si's site"], "saddle, eV": {"r²SCAN": 1.25, "PBEsol": 1.28, "RPBE": 1.12}}, {"hop": 3, "from form": 4, "to form": 1, "moves": ["Si goes 2.73 Å, from Si's site to Si's site"], "saddle, eV": {"r²SCAN": 1.23, "PBEsol": 1.12, "RPBE": 1.05}}, {"hop": 4, "from form": 2, "to form": 1, "moves": ["Si goes 2.87 Å, from Si's site to Si's site"], "saddle, eV": {"r²SCAN": 1.29, "PBEsol": 1.19, "RPBE": 1.13}}, {"hop": 5, "from form": 1, "to form": 1, "moves": ["Si goes 3.36 Å along about ⟨001⟩, from Si's site to Si's site"], "saddle, eV": {"r²SCAN": 1.74, "PBEsol": 1.82, "RPBE": 1.56}}, {"hop": 6, "from form": 1, "to form": 7, "moves": ["Ti goes 2.32 Å, from Ti's site to Si's site"], "saddle, eV": {"r²SCAN": 2.2, "PBEsol": 2.16, "RPBE": 1.97}, "r²SCAN Vineyard prefactor from form 1, THz": 61.0}, {"hop": 7, "from form": 1, "to form": 6, "moves": ["Ti goes 2.3 Å, from Ti's site to Si's site"], "saddle, eV": {"r²SCAN": 2.23, "PBEsol": 2.17, "RPBE": 1.98}, "r²SCAN Vineyard prefactor from form 1, THz": 120.0}, {"hop": 8, "from form": 1, "to form": 8, "moves": ["Ti goes 2.56 Å along about ⟨10-1⟩, from Ti's site to Si's site"], "saddle, eV": {"r²SCAN": 2.24, "PBEsol": 2.19, "RPBE": 2.0}, "r²SCAN Vineyard prefactor from form 1, THz": 83.0}, {"hop": 9, "from form": 2, "to form": 9, "moves": ["Ti goes 2.53 Å, from Ti's site to Si's site"], "saddle, eV": {"r²SCAN": 2.58, "PBEsol": 2.54, "RPBE": 2.3}}, {"hop": 10, "from form": 4, "to form": 9, "moves": ["Ti goes 2.62 Å, from Ti's site to Si's site"], "saddle, eV": {"r²SCAN": 2.73, "PBEsol": 2.67, "RPBE": 2.44}}, {"hop": 11, "from form": 1, "to form": 5, "moves": ["Ti goes 3.37 Å along about ⟨012⟩, from Ti's site to Ti's site"], "saddle, eV": {"r²SCAN": 3.13, "PBEsol": 3.07, "RPBE": 2.81}, "r²SCAN Vineyard prefactor from form 1, THz": 110.0}], "directions": {"along a": {"the hops in one period of r²SCAN's route, each in some orientation and sense": [6, 6, 2], "limiting hop": {"r²SCAN": 6, "PBEsol": 6, "RPBE": 6}, "migration barrier, eV": {"r²SCAN": 2.2, "PBEsol": 2.16, "RPBE": 1.97, "spread": "0.22 eV, or 11% of their mean size"}, "activation energy, with its formation, eV": {"r²SCAN": 4.18, "PBEsol": 4.36, "RPBE": 3.78, "spread": "0.58 eV, or 14% of their mean size"}, "r²SCAN migration volume": 1.2, "rates": {"r²SCAN unstable mode, i THz": 4.2, "r²SCAN Vineyard prefactor from form 1, in the fixed cell, THz": 61.0, "prefactor with thermal expansion, as used, THz": 91.0, "prefactor in a method with another limiting hop or lowest form, from r²SCAN's vibrations of those, with thermal expansion, as used, THz": {"PBEsol": 51.0}, "log10 of the passages over one such saddle each way, per second, over the number of defects in the lowest form": {"100 °C": {"r²SCAN": -15.7, "PBEsol": -15.5, "RPBE": -12.7, "spread": 3.0}, "300 °C": {"r²SCAN": -5.3, "PBEsol": -5.3, "RPBE": -3.4, "spread": 1.9}, "400 °C": {"r²SCAN": -2.5, "PBEsol": -2.5, "RPBE": -0.8, "spread": 1.7}}}, "log10 of the defect's own diffusion coefficient at 300 °C, in cm²/s": {"r²SCAN": -20.8, "PBEsol": -20.4, "RPBE": -18.9}, "limiting saddle, in r²SCAN": {"moving atoms": [{"element": "Ti", "off the straight line": 0.26, "neighbours": {"Si": "1 at 2.46, 1 at 2.56, 1 at 2.60, 1 at 2.67, 1 at 2.70, 1 at 3.04", "Ti": "1 at 2.85, 1 at 2.92"}, "Bader charge": 1.25, "Bader volume": 11.9}], "structure": {"elements, in order": "Si71Ti35", "positions": [[1.8449, -12.5615, 0.8526], [1.7639, -10.1324, 2.6598], [1.8004, -3.3254, 0.9182], [1.7539, -0.7624, 6.2208], [1.7286, -13.052, 4.2138], [1.7672, -10.1585, 6.2182], [1.7748, -3.3943, 4.4577], [1.8429, -0.8488, 9.9942], [1.759, -12.8059, 8.0576], [1.7687, -10.1193, 9.7892], [1.7626, -3.3864, 8.0253], [3.5306, -7.548, 2.6761], [3.531, -5.9732, 0.8898], [3.5046, -3.2658, 2.6533], [3.5345, -10.1277, 0.8785], [3.5297, -7.5404, 6.2383], [3.531, -5.9527, 4.4589], [3.5221, -3.3928, 6.2452], [3.525, -10.1686, 4.4391], [3.5272, -7.5454, 9.7968], [3.5235, -5.9547, 8.0324], [3.5395, -3.2935, 9.8285], [3.532, -10.1543, 8.0023], [5.1115, -0.9001, 2.5885], [5.2638, -12.7831, 0.8919], [5.2958, -10.1347, 2.6603], [5.2641, -3.3341, 0.9006], [5.2919, -0.8093, 6.237], [5.2967, -12.8082, 4.4134], [5.2859, -10.1492, 6.2248], [5.2882, -3.4022, 4.4614], [5.1749, -0.8452, 9.8545], [5.2951, -12.7743, 8.0221], [5.3022, -10.1289, 9.794], [5.2872, -3.3946, 8.0252], [7.0557, -7.532, 2.6645], [7.0558, -5.9272, 0.8895], [7.0527, -3.3755, 2.6675], [7.058, -10.1413, 0.8824], [7.0552, -7.5494, 6.2382], [7.0549, -5.9639, 4.4528], [7.0464, -3.3739, 6.2423], [7.0503, -10.1529, 4.448], [7.0566, -7.532, 9.8068], [7.0567, -5.964, 8.0267], [7.0462, -3.3692, 9.8166], [7.0544, -10.1542, 8.013], [8.8911, -0.8307, 2.6469], [8.8464, -12.7816, 0.8751], [8.8107, -10.12, 2.6681], [8.8388, -3.3188, 0.897], [8.7879, -0.8054, 6.254], [8.8094, -12.7563, 4.4607], [8.82, -10.1447, 6.233], [8.807, -3.4026, 4.4667], [8.9029, -0.8752, 9.8494], [8.8084, -12.7726, 8.0397], [8.8188, -10.1435, 9.7935], [8.814, -3.3907, 8.0233], [0.0037, -7.5536, 2.6718], [0.0064, -5.9676, 0.8957], [0.0379, -3.3852, 2.7145], [0.0065, -10.1273, 0.8762], [0.0016, -7.5455, 6.2438], [0.0028, -5.9726, 4.4596], [0.0012, -3.4031, 6.2561], [0.0036, -10.1484, 4.4506], [0.0062, -7.5402, 9.799], [0.0018, -5.9484, 8.0318], [-0.0158, -3.276, 9.8336], [0.0059, -10.159, 8.011], [1.7757, -5.3935, 2.6829], [1.7677, -8.1404, 0.8802], [1.764, -5.3916, 6.2508], [1.7688, -8.1435, 4.4551], [1.7617, -5.3103, 9.8319], [1.7652, -8.1465, 8.0135], [3.5446, -12.1104, 2.6694], [3.5107, -12.1496, 6.2098], [3.5332, -1.4277, 4.4923], [3.5475, -12.0873, 9.7612], [3.51, -1.3988, 8.0215], [5.2843, -5.3589, 2.6695], [5.2982, -8.1355, 0.8867], [5.2958, -5.3766, 6.2487], [5.2916, -8.148, 4.4517], [5.2841, -5.3566, 9.8062], [5.2943, -8.1478, 8.0127], [7.076, -12.1287, 2.6529], [7.0328, -1.3905, 0.8965], [7.0486, -12.1324, 6.2282], [7.0489, -1.4011, 4.4351], [7.0541, -12.1219, 9.8074], [7.0403, -1.382, 8.0396], [8.8279, -5.3521, 2.6644], [8.8164, -8.1377, 0.8831], [8.8107, -5.3805, 6.245], [8.8179, -8.1449, 4.4524], [8.8272, -5.3449, 9.814], [8.8201, -8.1511, 8.0193], [-0.0436, -12.0627, 2.6716], [0.8431, -1.1047, 1.7651], [0.0111, -12.1437, 6.2166], [-0.0607, -1.4353, 4.5266], [0.0035, -12.1285, 9.7977], [0.003, -1.396, 8.0109]]}}}, "along b": {"the hops in one period of r²SCAN's route, each in some orientation and sense": [11, 1, 4, 9, 10, 3], "limiting hop": {"r²SCAN": 11, "PBEsol": 11, "RPBE": 11}, "migration barrier, eV": {"r²SCAN": 3.13, "PBEsol": 3.07, "RPBE": 2.81, "spread": "0.32 eV, or 11% of their mean size"}, "activation energy, with its formation, eV": {"r²SCAN": 5.12, "PBEsol": 5.28, "RPBE": 4.62, "spread": "0.66 eV, or 13% of their mean size"}, "r²SCAN migration volume": 3.6, "rates": {"r²SCAN unstable mode, i THz": 5.0, "r²SCAN Vineyard prefactor from form 1, in the fixed cell, THz": 110.0, "prefactor with thermal expansion, as used, THz": 360.0, "prefactor in a method with another limiting hop or lowest form, from r²SCAN's vibrations of those, with thermal expansion, as used, THz": {"PBEsol": 200.0}, "log10 of the passages over one such saddle each way, per second, over the number of defects in the lowest form": {"100 °C": {"r²SCAN": -27.7, "PBEsol": -27.2, "RPBE": -23.4, "spread": 4.3}, "300 °C": {"r²SCAN": -13.0, "PBEsol": -12.7, "RPBE": -10.1, "spread": 2.9}, "400 °C": {"r²SCAN": -8.9, "PBEsol": -8.7, "RPBE": -6.5, "spread": 2.4}}}, "log10 of the defect's own diffusion coefficient at 300 °C, in cm²/s": {"r²SCAN": -27.5, "PBEsol": -27.0, "RPBE": -24.8}, "limiting saddle, in r²SCAN": {"moving atoms": [{"element": "Ti", "off the straight line": 0.72, "neighbours": {"Si": "1 at 2.33, 1 at 2.45, 1 at 2.56, 1 at 2.66, 1 at 3.03", "Ti": "1 at 2.77"}, "Bader charge": 1.23, "Bader volume": 12.3}], "structure": {"elements, in order": "Si71Ti35", "positions": [[1.509, -12.6366, 0.698], [1.8044, -10.2259, 2.667], [1.8045, -3.2588, 0.8894], [1.7656, -0.8078, 6.2526], [1.7514, -12.8718, 4.4207], [1.7799, -10.1441, 6.2329], [1.7862, -3.35, 4.4417], [1.9105, -0.9199, 9.9276], [1.751, -12.8177, 8.0633], [1.758, -10.1363, 9.7957], [1.7794, -3.3887, 8.0171], [3.5376, -7.5261, 2.6753], [3.5364, -5.9654, 0.8844], [3.5098, -3.2026, 2.6355], [3.5397, -10.2214, 0.9326], [3.5361, -7.5487, 6.2303], [3.5383, -5.9402, 4.452], [3.5478, -3.3819, 6.2425], [3.5523, -10.2224, 4.4447], [3.5328, -7.5602, 9.8074], [3.537, -5.966, 8.0258], [3.5391, -3.2878, 9.8305], [3.528, -10.1555, 8.0351], [5.2688, -0.942, 2.6454], [5.1924, -12.7869, 0.9828], [5.3, -10.1878, 2.6783], [5.2911, -3.3174, 0.8986], [5.3246, -0.7215, 6.2244], [5.1839, -12.701, 4.337], [5.2898, -10.1268, 6.246], [5.3098, -3.3931, 4.4507], [5.2159, -0.8405, 9.8784], [5.2958, -12.7666, 8.0549], [5.2902, -10.1386, 9.8157], [5.3025, -3.3865, 8.0168], [7.0627, -7.5625, 2.6673], [7.0637, -5.951, 0.8969], [7.0833, -3.3866, 2.6677], [7.0652, -10.1319, 0.8945], [7.0562, -7.5477, 6.2327], [7.0667, -5.9722, 4.4445], [7.0613, -3.3717, 6.2309], [7.0696, -10.1349, 4.4516], [7.0557, -7.5347, 9.8076], [7.0597, -5.961, 8.0203], [7.0686, -3.3692, 9.8063], [7.0468, -10.1429, 8.0184], [8.8758, -0.7722, 2.6674], [8.7972, -12.7183, 0.8716], [8.8286, -10.1259, 2.6725], [8.8445, -3.3726, 0.8849], [8.818, -0.8188, 6.2357], [8.8161, -12.7326, 4.4674], [8.8221, -10.1268, 6.2256], [8.8425, -3.3809, 4.4491], [8.8081, -0.7751, 9.7776], [8.7692, -12.7289, 7.9797], [8.8009, -10.105, 9.7891], [8.8277, -3.3885, 8.0198], [0.0259, -7.5545, 2.6656], [0.0284, -5.9461, 0.8912], [0.0473, -3.3125, 2.6598], [-0.0031, -10.1427, 0.8781], [0.0233, -7.543, 6.2314], [0.0273, -5.9658, 4.4462], [0.0192, -3.37, 6.2295], [0.0194, -10.1583, 4.448], [0.0185, -7.5325, 9.8034], [0.0202, -5.9605, 8.0189], [0.0038, -3.3673, 9.7988], [0.0071, -10.1197, 7.9963], [1.7893, -5.3391, 2.6634], [1.7849, -8.1794, 0.8956], [1.78, -5.3712, 6.2358], [1.7927, -8.1787, 4.4407], [1.7868, -5.3401, 9.8119], [1.7757, -8.1365, 8.0196], [2.9817, -13.3525, 2.3592], [3.5231, -12.1345, 6.2619], [3.5818, -1.4107, 4.5581], [3.5148, -12.1451, 9.8134], [3.5412, -1.3977, 8.0194], [5.2952, -5.3411, 2.6609], [5.2901, -8.1587, 0.8982], [5.3066, -5.38, 6.2374], [5.2899, -8.1601, 4.4459], [5.2936, -5.3453, 9.8125], [5.2943, -8.1437, 8.0262], [7.0795, -12.109, 2.6716], [7.0888, -1.399, 0.8957], [7.0367, -12.1189, 6.2175], [7.0727, -1.3946, 4.4452], [7.0445, -12.1189, 9.8141], [7.0506, -1.3894, 8.0222], [8.8453, -5.3643, 2.6704], [8.8294, -8.1315, 0.8849], [8.8315, -5.3681, 6.2344], [8.8362, -8.1389, 4.4539], [8.8289, -5.3702, 9.7999], [8.821, -8.1328, 8.0098], [-0.0275, -12.1154, 2.6683], [-0.0131, -1.364, 0.8274], [0.0123, -12.1313, 6.2386], [-0.0059, -1.3935, 4.4791], [-0.0963, -12.0875, 9.6955], [0.0026, -1.3952, 8.0217]]}}}, "along c": {"the hops in one period of r²SCAN's route, each in some orientation and sense": [7, 7, 5], "limiting hop": {"r²SCAN": 7, "PBEsol": 7, "RPBE": 7}, "migration barrier, eV": {"r²SCAN": 2.23, "PBEsol": 2.17, "RPBE": 1.98, "spread": "0.25 eV, or 12% of their mean size"}, "activation energy, with its formation, eV": {"r²SCAN": 4.22, "PBEsol": 4.38, "RPBE": 3.79, "spread": "0.59 eV, or 14% of their mean size"}, "r²SCAN migration volume": 0.5, "rates": {"r²SCAN unstable mode, i THz": 4.3, "r²SCAN Vineyard prefactor from form 1, in the fixed cell, THz": 120.0, "prefactor with thermal expansion, as used, THz": 140.0, "prefactor in a method with another limiting hop or lowest form, from r²SCAN's vibrations of those, with thermal expansion, as used, THz": {"PBEsol": 76.0}, "log10 of the passages over one such saddle each way, per second, over the number of defects in the lowest form": {"100 °C": {"r²SCAN": -16.0, "PBEsol": -15.5, "RPBE": -12.7, "spread": 3.3}, "300 °C": {"r²SCAN": -5.5, "PBEsol": -5.2, "RPBE": -3.3, "spread": 2.2}, "400 °C": {"r²SCAN": -2.6, "PBEsol": -2.4, "RPBE": -0.7, "spread": 1.9}}}, "log10 of the defect's own diffusion coefficient at 300 °C, in cm²/s": {"r²SCAN": -20.9, "PBEsol": -20.4, "RPBE": -18.9}, "limiting saddle, in r²SCAN": {"moving atoms": [{"element": "Ti", "off the straight line": 0.23, "neighbours": {"Si": "1 at 2.46, 2 at 2.55, 1 at 2.61, 1 at 2.76, 1 at 3.00, 1 at 3.14", "Ti": "1 at 2.83, 1 at 3.00"}, "Bader charge": 1.23, "Bader volume": 11.7}], "structure": {"elements, in order": "Si71Ti35", "positions": [[1.8934, -13.1236, 1.1313], [1.7607, -10.1424, 2.672], [1.7679, -3.3272, 0.8979], [1.8373, -0.7816, 6.1423], [1.685, -12.6078, 4.4628], [1.7613, -10.132, 6.2484], [1.7481, -3.3472, 4.3864], [1.8805, -0.8754, 9.8952], [1.7723, -12.8166, 8.0536], [1.7662, -10.1579, 9.8245], [1.7748, -3.389, 8.0116], [3.5266, -7.5636, 2.6727], [3.5224, -5.9832, 0.8852], [3.5199, -3.3445, 2.5879], [3.5266, -10.1435, 0.8929], [3.5236, -7.5358, 6.2425], [3.5242, -5.9714, 4.4427], [3.5322, -3.2797, 6.193], [3.5279, -10.1353, 4.4639], [3.5287, -7.5451, 9.792], [3.5236, -5.9366, 8.0152], [3.5212, -3.3007, 9.8429], [3.5254, -10.1686, 8.0303], [5.139, -0.9074, 2.5836], [5.2895, -12.7737, 0.8807], [5.3024, -10.1103, 2.672], [5.2906, -3.3444, 0.8698], [5.2013, -0.8911, 6.1915], [5.2616, -12.8628, 4.4261], [5.2879, -10.1474, 6.2432], [5.2768, -3.3366, 4.4507], [5.176, -0.8674, 9.8796], [5.2958, -12.8308, 8.0265], [5.2908, -10.1422, 9.8093], [5.2809, -3.394, 8.0239], [7.0559, -7.5301, 2.671], [7.0454, -5.9448, 0.8865], [7.0603, -3.3719, 2.667], [7.0578, -10.1402, 0.8887], [7.051, -7.5409, 6.2358], [7.0447, -5.9451, 4.4557], [7.0542, -3.3692, 6.2355], [7.05, -10.1486, 4.4601], [7.0529, -7.5412, 9.803], [7.0442, -5.9644, 8.0158], [7.0603, -3.3761, 9.7957], [7.0542, -10.1521, 8.0254], [8.8434, -0.7758, 2.6743], [8.8198, -12.7235, 0.8883], [8.8144, -10.1343, 2.6755], [8.8201, -3.3927, 0.8881], [8.8007, -0.7864, 6.2543], [8.8044, -12.7194, 4.465], [8.8116, -10.1307, 6.2463], [8.8156, -3.3844, 4.4481], [8.8218, -0.7957, 9.8015], [8.8184, -12.7201, 8.0372], [8.8254, -10.1466, 9.8065], [8.824, -3.3828, 8.0167], [-0.0015, -7.5385, 2.6667], [-0.0001, -5.9421, 0.8816], [0.0084, -3.344, 2.6596], [0.0121, -10.1653, 0.8991], [0.0077, -7.5444, 6.2367], [-0.0011, -5.961, 4.4534], [0.0056, -3.3579, 6.2272], [-0.0054, -10.1419, 4.4575], [0.0047, -7.5414, 9.8043], [0.012, -5.9664, 8.0137], [0.0027, -3.3759, 9.7966], [0.0039, -10.1574, 8.0378], [1.7561, -5.3909, 2.6586], [1.7611, -8.1394, 0.8872], [1.7784, -5.3348, 6.2127], [1.7611, -8.1492, 4.4595], [1.7699, -5.364, 9.8005], [1.7685, -8.152, 8.025], [3.5875, -12.0477, 2.6741], [3.5295, -12.1518, 6.2354], [2.7988, -1.0998, 3.5718], [3.5226, -12.15, 9.8218], [3.5229, -1.4115, 8.0254], [5.2739, -5.3361, 2.6691], [5.294, -8.1375, 0.8887], [5.2795, -5.347, 6.2259], [5.2931, -8.1363, 4.46], [5.2854, -5.3628, 9.8009], [5.2881, -8.1517, 8.0184], [7.0467, -12.1221, 2.6699], [7.0488, -1.3974, 0.8885], [7.0479, -12.1259, 6.241], [7.0508, -1.3937, 4.4488], [7.0631, -12.1225, 9.8105], [7.0434, -1.3829, 8.0332], [8.8123, -5.3779, 2.6706], [8.8203, -8.1511, 0.8886], [8.822, -5.3663, 6.2398], [8.8136, -8.1432, 4.4588], [8.8134, -5.3744, 9.7881], [8.8189, -8.1477, 8.0226], [-0.0056, -12.131, 2.6598], [-0.0079, -1.4106, 0.8777], [-0.0096, -12.1092, 6.2648], [-0.0375, -1.3708, 4.5053], [0.0251, -12.1415, 9.8343], [0.0208, -1.383, 8.013]]}}}}, "for reference, copper's vacancy, calculated alike": {"migration barrier, eV": {"r²SCAN": 0.81, "PBEsol": 0.82, "RPBE": 0.69}, "activation energy, with its formation, eV": {"r²SCAN": 1.96, "PBEsol": 2.07, "RPBE": 1.68}}, "doubts": ["Some of these results are doubtful; see the notes after them."], "notes_on_the_results": {"doubts": ["The potential's search left paths untried or unsettled that might be lower."]}, "run_times": ["r²SCAN relaxation of the crystal, and its stresses in each functional, in our DFT code (6 atoms): 96 s on 16 vCPUs (AMD EPYC).", "r²SCAN relaxation in our DFT code (108 atoms): 10 s on 16 vCPUs (AMD EPYC).", "r²SCAN single point, with a search for lower electronic states, in our DFT code, 21 runs (106 to 108 atoms): 15 to 24 s each on one H200.", "PBEsol single point, with a search for lower electronic states, in our DFT code, 21 runs (106 to 108 atoms): 12 to 27 s each on one H200.", "RPBE single point, with a search for lower electronic states, in our DFT code, 21 runs (106 to 108 atoms): 12 to 20 s each on one H200.", "r²SCAN vibrations in our DFT code, 7 runs (106 to 108 atoms): 15 to 441 s each on one H200.", "search for forms and paths on a learned potential (106 atoms): 5,580 s on 16 vCPUs (AMD EPYC).", "r²SCAN single points on proposed structures in our DFT code, 7 runs (106 atoms): 97 to 173 s each on 16 vCPUs (AMD EPYC, Intel Xeon).", "r²SCAN relaxation in our DFT code, 12 runs (106 atoms): 7 to 11 s each on one H200.", "r²SCAN climbing-image elastic band in our DFT code, 14 runs (106 atoms): 15 to 28 s each on one H200."]}